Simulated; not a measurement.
{"subject": "Segregation of Ca to the Σ5 (001) twist boundary of Mo (bcc)", "series": ["Guests at the Σ5 (001) twist boundary of Mo (bcc), in which the guest changes", "Ca at the grain boundaries of Mo (bcc), in which the boundary changes", "Ca at the Σ5 (001) twist boundary of bcc metals, in which the host changes"], "method": "Plane-wave PAW r²SCAN, at a cutoff of 450 eV, with no spin–orbit coupling, zero-point energy or entropy. The periodic cell has 164 sites and one guest for every 0.99 nm² of the boundary, 10.0 Å from its images. Its size is fixed, and its second boundary, whose atoms are held, is 13.1 Å away. The learned potential PET-MAD proposed forms at the boundary from 29 starts. r²SCAN relaxed 7 of those forms, mostly the likeliest to be lowest. The perfect crystal, in a cell of 128 sites, was searched likewise. The starts had the guest both on sites and in holes, and an atom that it replaces goes to the perfect crystal. The boundary has more symmetry than the whole cell, so some of the forms that were relaxed may be near copies. Only the lowest of any that match is listed. A guest beside a vacancy wasn't tried, and a large one may lie lower there. Relaxations ran to 0.015 eV/Å, looser than the program's default, on 4 k-points with a Gaussian smearing of 0.25 eV. Each energy is a single point on 22 k-points, at a smearing of 0.15 eV, with a search for lower electronic states, extrapolated to no smearing. In those the program solves a few k-points and interpolates to the rest, which isn't its default, and the search's trials take a coarser mesh. The other cells' meshes are about as dense. The other methods are such single points on r²SCAN's lowest structures, scaled to their own volume of Mo: PBEsol (300 eV, lengths × 0.9932) and RPBE (300 eV, lengths × 1.008). Neighbours are an element's atoms up to 1.25 times as far as its nearest. A segregation energy is a form's energy less that of the guest's lowest form in the perfect crystal, so a negative one means that the boundary binds it. Whether the guest would dissolve or precipitate isn't tested.", "known_errors": "In our tests on 14 cases in metals, twice the area moved the lowest segregation energy by 0.04 eV on average (6% of the mean size, and at most 0.20 eV), and the change in the work of separation by 0.05 eV on average (5% of the mean size, and at most 0.39 eV). Harder searches on other potentials found a form over 0.05 eV lower, in the bulk or at the boundary, in none of 40 random cases, and on the faces in 1 of 40.", "lab_check": "This sort missed its lab check, of segregation energies in metals. Differences between guests' enthalpies in one metal were off by 0.43 eV, or 139% of their measured size. The median of three of our higher-energy boundaries stood for a polycrystal. Ours is the lowest site's energy at 0 K, while a measurement is made hot, and averages over many sites.", "clean_boundary": {"method": "r²SCAN", "crystal": "bcc", "sigma": 5, "disorientation_deg": 36.87, "energy_J_m2": 2.285, "excess_volume_A": 0.18, "work_of_separation_J_m2": 4.71, "roomiest_hole_radius_A": 2.09, "roomiest_hole_radius_in_the_bulk_A": 1.76, "repeat_in_coincidence_cells": 1, "found_by": "A search of 1,030 trials on interatomic potentials, ranked by the learned PET-MAD, varied the grains' slide, the boundary's number of atoms and its repeat, at the crystal's composition. r²SCAN relaxed the lowest candidates, and this is the lowest of those that ended soundly, or the simplest that ties with it. Another form lies within 3% of its energy."}, "in_the_perfect_crystal": [{"form": "in place of Mo", "r²SCAN": {"site_without_the_guest": {"neighbours": "14 Mo at a mean 2.91 Å", "Voronoi_volume_A3": 15.6}, "guest_to_neighbours_A": {"Mo": [2.81, 2.81, 2.81, 2.81, 2.81, 2.81, 2.81, 2.81, 3.17, 3.17, 3.17, 3.17, 3.17, 3.17]}, "guest_Voronoi_volume_A3": 16.8, "largest_move_of_the_host_A": 0.08, "guest_Bader_charge_e": 1.05}}], "at_the_boundary": [{"form": "in place of Mo, on the plane (the roomiest site)", "r²SCAN": {"site_without_the_guest": {"neighbours": "12 Mo at a mean 2.93 Å", "Voronoi_volume_A3": 17.3}, "guest_to_neighbours_A": {"Mo": [2.79, 2.79, 2.98, 2.98, 2.98, 2.98, 2.98, 2.99, 3.08, 3.08, 3.26, 3.27, 3.46, 3.46]}, "guest_Voronoi_volume_A3": 19.0, "largest_move_of_the_host_A": 0.16, "guest_Bader_charge_e": 1.14, "segregation_energy_eV": -1.15}}, {"form": "in place of Mo, 1.7 Å from the plane", "r²SCAN": {"site_without_the_guest": {"neighbours": "9 Mo at a mean 2.83 Å", "Voronoi_volume_A3": 17.0}, "guest_to_neighbours_A": {"Mo": [2.75, 2.77, 2.8, 2.88, 2.99, 2.99, 3.07, 3.12, 3.15, 3.18, 3.19, 3.36, 3.36, 3.42]}, "guest_Voronoi_volume_A3": 18.9, "largest_move_of_the_host_A": 0.36, "guest_Bader_charge_e": 1.13, "segregation_energy_eV": -0.95}}, {"form": "in place of Mo, 1.9 Å from the plane", "r²SCAN": {"site_without_the_guest": {"neighbours": "11 Mo at a mean 2.83 Å", "Voronoi_volume_A3": 15.9}, "guest_off_that_site_A": 0.44, "guest_to_neighbours_A": {"Mo": [2.55, 2.75, 2.83, 2.9, 3.01, 3.07, 3.08, 3.08, 3.12, 3.16]}, "guest_Voronoi_volume_A3": 18.9, "largest_move_of_the_host_A": 0.62, "guest_Bader_charge_e": 1.09, "segregation_energy_eV": -0.68}}, {"form": "in place of Mo, 1.9 Å from the plane (the tightest site)", "r²SCAN": {"site_without_the_guest": {"neighbours": "13 Mo at a mean 2.87 Å", "Voronoi_volume_A3": 15.3}, "guest_to_neighbours_A": {"Mo": [2.74, 2.74, 2.82, 2.82, 2.88, 2.88, 2.89, 2.89, 3.13, 3.13, 3.26, 3.26, 3.29]}, "guest_Voronoi_volume_A3": 17.6, "largest_move_of_the_host_A": 0.39, "guest_Bader_charge_e": 1.07, "segregation_energy_eV": -0.07}}], "lowest_form": {"segregation_energy_eV": {"r²SCAN": -1.15, "PBEsol": -0.94, "RPBE": -1.03}, "agreement": "The methods agree on the sign. In r²SCAN, PBEsol and RPBE the boundary binds the guest. They span 0.21 eV, or 18% of the largest."}, "cohesion": {"method": "The cell is parted at the weakest cut that was found for the clean boundary (others may be as weak) by 13 Å of vacuum, with a dipole correction, and relaxed. The change in the work of separation is the guest's energy on the faces less that in its lowest form at the boundary (Rice and Wang's measure), so a positive one strengthens it and a negative one embrittles it. This is ideal brittle parting, with no plasticity, and it matters only as far as the guest gathers there. r²SCAN relaxed 6 of the potential's forms on the faces.", "lab_check": "This sort passed its lab check, of the sign of a guest's effect on cohesion in metals. Most of those measurements are loose, and the size of the change is unchecked.", "doubts": ["Some of these results are doubtful; see the notes after them."], "with_the_guest_in_its_lowest_form_on_or_just_under_either_face": {"form": "in place of Mo, 0.9 Å beyond the outermost plane of a face", "r²SCAN": {"site_without_the_guest": {"neighbours": "5 Mo at a mean 2.68 Å"}, "guest_off_that_site_A": 0.98, "guest_to_neighbours_A": {"Mo": [3.2, 3.24, 3.26, 3.31, 3.36, 3.39, 3.4, 3.42, 3.9]}, "largest_move_of_the_host_A": 0.49, "guest_Bader_charge_e": 1.31, "change_in_work_function_eV": -0.42, "segregation_energy_eV": -4.63}, "change_in_work_of_separation_eV_per_guest": {"r²SCAN": -3.48, "PBEsol": -3.6, "RPBE": -3.36}, "at_this_coverage": {"r²SCAN": {"J_m2": -0.56, "percent_of_the_clean_work": -11.9}}, "agreement": "The methods agree on the sign. In r²SCAN, PBEsol and RPBE it lowers the work of separation of the boundary. They span 0.24 eV, or 7% of the largest."}, "with_the_guest_left_where_that_cut_finds_it": {"form": "in place of Mo, 0.4 Å beneath the outermost plane of a face, though open to the vacuum", "r²SCAN": {"site_without_the_guest": {"neighbours": "8 Mo at a mean 2.79 Å"}, "guest_off_that_site_A": 1.01, "guest_to_neighbours_A": {"Mo": [3.0, 3.19, 3.27, 3.27, 3.29, 3.34, 3.37, 3.39, 3.4]}, "largest_move_of_the_host_A": 0.54, "guest_Bader_charge_e": 1.31, "change_in_work_function_eV": -0.17, "segregation_energy_eV": -3.97}, "change_in_work_of_separation_eV_per_guest": {"r²SCAN": -2.83, "PBEsol": -2.85, "RPBE": -2.71}, "at_this_coverage": {"r²SCAN": {"J_m2": -0.46, "percent_of_the_clean_work": -9.7}}, "agreement": "The methods agree on the sign. In r²SCAN, PBEsol and RPBE it lowers the work of this parting, which isn't the easiest. They span 0.14 eV, or 5% of the largest."}, "notes_on_the_results": {"doubts": ["The host's moves on the faces count from a stored cell, which moves by up to 0.5 Å with no guest."]}}, "structure": {"about": "The lowest form at the boundary, relaxed in r²SCAN, in Å, from the guest outwards. The boundary is normal to z.", "cell": [[9.964, 0.0, 0.0], [0.0, 9.964, 0.0], [-1.984, 1.984, 26.197]], "atoms": "Ca 0.00 0.00 0.00; Mo 1.70 -0.90 2.02; Mo -0.90 1.70 -2.02; Mo 0.62 2.11 2.01; Mo -1.81 -1.48 -1.84; Mo -1.48 -1.82 1.84; Mo 2.11 0.61 -2.01; Mo -2.92 0.43 -0.42; Mo 0.43 -2.93 0.41; Mo 2.86 1.07 0.40; Mo 1.06 2.87 -0.40; Mo -2.33 1.23 1.93; Mo 1.23 -2.33 -1.93; Mo -0.36 0.10 3.44; Mo 0.10 -0.36 -3.44; Mo -1.79 3.17 0.04; Mo 3.19 -1.81 -0.02; Mo -2.11 -3.91 0.37; Mo -3.91 -2.11 -0.38; Mo 1.13 2.67 -3.42; Mo 2.67 1.13 3.42; Mo 0.61 -2.87 3.44; Mo -2.87 0.61 -3.44; Mo -1.37 3.13 3.43; Mo 3.13 -1.37 -3.43; Mo -3.35 -0.88 3.41; Mo -0.88 -3.35 -3.42; Mo 2.72 -3.79 1.94; Mo -3.79 2.72 -1.94; Mo 4.77 -0.02 1.73; Mo -0.03 4.77 -1.73; Mo 3.29 3.47 -1.74; Mo 3.48 3.28 1.75; Mo -4.63 2.21 0.38; Mo 2.21 -4.64 -0.39; Mo 4.95 -0.22 -1.74; Mo -0.23 4.96 1.74; Mo 3.62 -1.85 3.43; Mo -1.85 3.62 -3.43; Mo 1.63 -0.87 5.03; Mo -0.87 1.63 -5.03; Mo 2.11 0.64 -5.02; Mo 0.64 2.11 5.03; Mo -1.36 -1.86 4.98; Mo -1.87 -1.36 -4.98; Mo 1.64 4.11 3.43; Mo 4.11 1.64 -3.44; Mo -2.35 1.12 5.00; Mo 1.12 -2.35 -5.00; Mo -3.85 -2.31 -3.41; Mo -2.31 -3.85 3.41; Mo -3.34 4.13 1.95; Mo 4.13 -3.35 -1.95; Mo -4.43 -2.96 1.93; Mo -2.97 -4.43 -1.93; Mo -4.38 2.11 3.39; Mo 2.11 -4.38 -3.39; Mo 0.12 -0.36 -6.57; Mo -0.35 0.12 6.57; Mo -3.86 2.63 -5.01; Mo 2.64 -3.86 5.01; Mo 3.62 3.11 4.96; Mo 3.11 3.62 -4.96; Mo -4.92 -4.91 0.01; Mo 5.11 -0.35 -4.96; Mo -0.35 5.11 4.97; Mo 1.12 2.63 -6.56; Mo 2.63 1.12 6.56; Mo 0.63 -2.86 6.56; Mo -2.86 0.63 -6.56; Mo -4.33 -2.87 5.01; Mo -2.87 -4.33 -5.01; Mo -5.33 0.12 4.96; Mo 0.12 -5.33 -4.96; Mo 4.10 -3.35 -5.01; Mo -3.35 4.10 5.01; Mo -1.36 3.11 6.56; Mo 3.12 -1.36 -6.57; Mo -3.35 -0.87 6.56; Mo -0.87 -3.35 -6.56; Mo 4.63 5.09 3.44; Mo 5.09 4.63 -3.44; Mo 3.63 -1.87 6.56; Mo -1.87 3.63 -6.57; Mo 1.64 4.11 6.56; Mo 4.11 1.63 -6.56; Mo -2.35 -3.86 6.56; Mo -3.86 -2.35 -6.56; Mo -4.35 2.12 6.54; Mo 2.12 -4.35 -6.55; Mo -0.87 1.64 -8.17; Mo 1.65 -0.87 8.17; Mo -1.36 -1.87 8.11; Mo -1.87 -1.36 -8.11; Mo 0.63 2.12 8.17; Mo 2.12 0.63 -8.17; Mo -2.35 1.12 8.12; Mo 1.12 -2.35 -8.12; Mo 2.63 -3.86 8.12; Mo -3.86 2.63 -8.13; Mo 3.63 3.12 8.10; Mo 3.12 3.63 -8.11; Mo -0.36 5.11 8.11; Mo 5.11 -0.36 -8.12; Mo -4.35 -2.86 8.16; Mo -2.86 -4.36 -8.16; Mo -5.34 0.13 8.11; Mo 0.13 -0.32 -9.71; Mo 0.13 -5.34 -8.11; Mo -0.32 0.13 9.71; Mo 4.11 -3.34 -8.16; Mo -3.34 4.11 8.16; Mo -5.34 5.10 6.57; Mo 5.10 -5.34 -6.57; Mo 1.12 2.59 -9.70; Mo 2.59 1.12 9.70; Mo -2.84 0.63 -9.69; Mo 0.63 -2.84 9.69; Mo 3.12 -1.36 -9.70; Mo -1.36 3.12 9.70; Mo -3.35 -0.89 9.69; Mo -0.89 -3.35 -9.69; Mo -1.86 3.62 -9.69; Mo 3.62 -1.86 9.70; Mo 1.63 4.09 9.69; Mo 4.09 1.63 -9.69; Mo -3.86 -2.39 -9.70; Mo -2.39 -3.86 9.70; Mo -4.35 2.14 9.68; Mo 2.14 -4.35 -9.68; Mo -1.87 -1.36 -11.15; Mo -1.36 -1.87 11.15; Mo -2.42 1.02 11.17; Mo 1.02 -2.42 -11.17; Mo -1.02 1.78 -11.37; Mo 1.78 -1.02 11.37; Mo 2.27 0.48 -11.37; Mo 0.48 2.27 11.37; Mo -3.96 2.56 -11.17; Mo 2.56 -3.96 11.17; Mo 3.12 3.62 -11.15; Mo 3.62 3.12 11.15; Mo -5.30 5.11 9.71; Mo 5.11 -5.31 -9.71; Mo -0.30 5.21 11.18; Mo 5.21 -0.30 -11.18; Mo -5.28 0.23 11.18; Mo 0.23 -5.28 -11.18; Mo -3.20 3.96 11.37; Mo 3.96 -3.20 -11.37; Mo -2.71 -4.50 -11.37; Mo -4.50 -2.71 11.37; Mo 0.07 -0.12 -12.71; Mo -0.12 0.07 12.71; Mo 1.18 2.38 -12.71; Mo 2.38 1.18 12.71; Mo -2.79 0.21 -13.10; Mo -0.95 -2.93 -13.10; Mo -3.80 -2.60 -12.71; Mo -2.60 -3.80 12.71; Mo 4.03 2.05 -13.10; Mo 2.20 -4.77 -13.10; Mo -5.10 5.05 12.71; Mo 5.05 -5.10 -12.71"}, "run_times": ["relaxations with the learned potential PET-MAD, which propose the guest's sites, 3 runs (128 to 164 atoms): 87 to 349 s each on 16 vCPUs (AMD EPYC, Intel Xeon).", "r²SCAN relaxation, 4 runs (128 to 129 atoms): 177 to 659 s each on 8 vCPUs (AMD EPYC, AMD EPYC 9755, Intel Xeon).", "r²SCAN single point, with a search for lower electronic states, in the DFT code, 3 runs (128 to 164 atoms): 340 to 1,461 s each on 16 vCPUs (AMD EPYC, Intel Xeon).", "PBEsol stresses of the perfect crystal, for its lattice, in the DFT code (1 atoms): 5 s on 16 vCPUs (AMD EPYC).", "PBEsol single point, with a search for lower electronic states, in the DFT code, 4 runs (128 to 164 atoms): 144 to 1,061 s each on 16 vCPUs (AMD EPYC, Intel Xeon 6975P-C).", "RPBE stresses of the perfect crystal, for its lattice, in the DFT code (1 atoms): 4 s on 16 vCPUs (AMD EPYC).", "RPBE single point, with a search for lower electronic states, in the DFT code, 4 runs (128 to 164 atoms): 100 to 1,467 s each on 16 vCPUs (AMD EPYC, Intel Xeon).", "r²SCAN relaxation, 10 runs (164 atoms): 398 to 1,089 s each on 16 vCPUs (AMD EPYC, AMD EPYC 9755, Intel Xeon, Intel Xeon 6975P-C).", "r²SCAN relaxation, 11 runs (164 atoms): 18 to 52 s each on one H100.", "r²SCAN single point, with a search for lower electronic states, in the DFT code, 10 runs (164 atoms): 45 to 102 s each on one H100.", "PBEsol single point, with a search for lower electronic states, in the DFT code (164 atoms): 32 s on one H100.", "PBEsol single point, with a search for lower electronic states, in the DFT code, 2 runs (164 atoms): 26 to 29 s each on one H200.", "RPBE single point, with a search for lower electronic states, in the DFT code (164 atoms): 24 s on one H100.", "RPBE single point, with a search for lower electronic states, in the DFT code, 2 runs (164 atoms): 26 to 32 s each on one H200.", "r²SCAN relaxation (164 atoms): 37 s on one H200.", "r²SCAN single point, with a search for lower electronic states, in the DFT code (164 atoms): 82 s on one H200."]}